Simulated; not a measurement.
{"formula": "GaNb4Te6Se2", "space_group": "Imm2", "property": "Bader charges", "method": {"name": "r²SCAN+rVV10, with Bader's analysis of the density", "program": "our DFT code", "known_error": "In our tests on over 100 crystals, our DFT code's and VASP's mean charges of an element differed by 0.01 e in the median, and by about 0.3 e at most, in perchlorates, where our DFT code's match a calculation with all the electrons."}, "notes": ["Sites are numbered by element in the order of the structure's list, and are given only where an element's atoms differ by 0.05 e or more.", "A Bader charge is not an oxidation state: in a salt it's usually smaller, and in an alloy it also counts how the atoms share the space.", "Our own script averages the atoms' charges, and gives any maximum of the density on a bond between two like atoms of a non-metal or metalloid to those atoms.", "The values leave out spin–orbit coupling.", "The remaining notes are on the crystal's structure and ground state.", "r²SCAN+rVV10 can choose the wrong magnetic order, or give one to a crystal that really has none."], "caution": "The crystal's structure or ground state is in some doubt; see the notes after the results.", "values": {"mean_charges_e": {"Ga": 0.67, "Nb": 1.22, "Te": -0.64, "Se": -0.85}, "charges_of_unlike_sites_e": {"Nb1": 1.2, "Nb2": 1.25}, "mean_basin_volumes_Å3": {"Ga": 17.7, "Nb": 15.5, "Te": 33.6, "Se": 28.5}}, "structure": {"cell": {"a": 7.748, "b": 7.928, "c": 11.022}, "sites": [["Ga", "2a", 0, 0, 0], ["Nb", "4c", 0.1863, 0, 0.4145], ["Nb", "4d", 0, 0.2121, 0.6073], ["Te", "4c", 0.2646, 0, 0.1466], ["Te", "4c", 0.2678, 0, 0.6575], ["Te", "4d", 0, 0.2787, 0.8757], ["Se", "4d", 0, 0.2621, 0.3819]], "relaxed_in": "r²SCAN+rVV10", "starting_structure": "a guess, made by putting other elements into another crystal's structure, and relaxing or resizing it with learned potentials"}, "ground_state": {"method": "r²SCAN+rVV10", "program": "our DFT code", "energy_above_hull_meV_per_atom": 0, "magnetic_order": "ferromagnetic"}, "notes_on_the_results": {"notes": ["The remaining notes are on the crystal's structure and ground state.", "In r²SCAN+rVV10, a gap as narrow as this crystal's is often half the real one, or less."]}, "run_times": {"this_property": ["Our DFT code, r²SCAN+rVV10 single point with Bader charges (13 atoms, 128 k-points, spin-polarised): 62 s on 16 vCPUs (AMD EPYC)."]}}